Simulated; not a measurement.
{"formula": "KCeCuTe3", "space_group": "Cmcm", "property": "Bader charges", "method": {"name": "r²SCAN+rVV10, with Bader's analysis of the density", "program": "our DFT code", "known_error": "In our tests on over 100 crystals, our DFT code's and VASP's mean charges of an element differed by 0.01 e in the median, and by about 0.3 e at most, in perchlorates, where our DFT code's match a calculation with all the electrons."}, "notes": ["A Bader charge is not an oxidation state: in a salt it's usually smaller, and in an alloy it also counts how the atoms share the space.", "Our own script averages the atoms' charges, and gives any maximum of the density on a bond between two like atoms of a non-metal or metalloid to those atoms.", "The values leave out spin–orbit coupling.", "The remaining notes are on the crystal's structure and ground state.", "r²SCAN leaves the 4f electron of trivalent Ce at the Fermi level, which can make an insulator a metal. A partly filled 4f shell has several states in r²SCAN, and a calculation can end in one that is up to 0.1 eV per atom above the lowest.", "r²SCAN+rVV10 puts Cu's and Ag's filled d levels too high, so such a compound's gap is typically 0.6 to 1.1 eV too narrow, and can close."], "caution": "The crystal's structure or ground state is in some doubt; see the notes after the results.", "values": {"mean_charges_e": {"K": 0.81, "Ce": 1.67, "Cu": 0.16, "Te": -0.88}, "mean_basin_volumes_Å3": {"K": 21.9, "Ce": 20.7, "Cu": 16.5, "Te": 43.7}}, "structure": {"cell": {"a": 4.361, "b": 15.228, "c": 11.458}, "sites": [["K", "4c", 0, 0.2529, 0.25], ["Ce", "4a", 0, 0, 0], ["Cu", "4c", 0, 0.5325, 0.25], ["Te", "4c", 0, 0.9318, 0.25], ["Te", "8f", 0, 0.3667, 0.566]], "relaxed_in": "r²SCAN+rVV10", "starting_structure": "a guess, made by putting other elements into another crystal's structure, and relaxing or resizing it with learned potentials"}, "ground_state": {"method": "r²SCAN+rVV10", "program": "our DFT code", "energy_above_hull_meV_per_atom": 18, "magnetic_order": "none"}, "notes_on_the_results": {"notes": ["The remaining notes are on the crystal's structure and ground state.", "Its Ce comes out tetravalent, with no moment, which is doubtful in a compound without N, O, F or Cl: in our tests Ce was trivalent in all 30 such compounds that had a gap and a measured structure, though most of their formulas ask for that. So the real crystal, if it exists, may have moments on Ce, and then a narrower gap or none, whatever the method's usual error."]}, "run_times": {"this_property": ["Our DFT code, r²SCAN+rVV10 single point with Bader charges (12 atoms, 120 k-points): 1.8 min on 4 vCPUs (AMD EPYC)."]}}